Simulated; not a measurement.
{"formula": "Sr3TaP3O", "space_group": "Pnma", "property": "orbital make-up of the electronic states", "method": {"name": "r²SCAN+rVV10, with Löwdin's projections of the states", "program": "our DFT code", "known_error": "In our tests on 61 crystals, our DFT code and VASP agreed within 0.05 eV on a centre and 1 point on a share nine times in ten, but another choice of orbitals often changes a share by 10 to 60% of itself, and typically moves a centre by 0.1 eV, or by 0.3 for an early metal's d and 0.7 for a metal's p."}, "notes": ["Our DFT code projects the states on free atoms' orbitals, made orthogonal by Löwdin's method, and our own script averages over energy, so counts and shares are approximate.", "A shell's centre is the mean energy of the middle 80% of its filled states, over all its element's atoms, and its marks are the means around their 10% and 90% points. Its count includes its share of the bonds, so a formally empty shell has one too.", "What a shell has below the lowest energy that is counted, as in the 2s bands of N, O and F, is left out, so its count can be short.", "Energies are from the valence-band top, and states are counted down to −12 eV. A shell may have gaps between its marks, so its centre is a mean and needn't be a level. Weight in a distant band can pull a mark far out, and the centre too.", "The shares of the highest filled and the lowest empty state are means over any states that are degenerate with them. Those within 0.3 eV can differ, since a flatter band nearby can outweigh that state.", "The rest of the states lies in shells that aren't named, such as most elements' outer s, or in no orbital, as between the atoms. Most metals' empty p shells aren't projected on, so their neighbours' counts and shares take in part of that weight.", "The empty d shell of Sr is projected on for the shares, and not for the counts.", "The d shell of Sr is wide enough to take in part of the neighbours' states, so its weight in the filled states can be too high.", "These states are calculated without spin–orbit coupling, which would split Ta 5d.", "The remaining notes are on the crystal's structure and ground state.", "The gap in r²SCAN+rVV10 is typically 20 to 30% too narrow, by our tests."], "structure": {"cell": {"a": 6.275, "b": 10.483, "c": 12.683}, "sites": [["Sr", "4c", 0.2332, 0.25, 0.1312], ["Sr", "8d", 0.2499, 0.542, 0.3707], ["Ta", "4c", 0.163, 0.25, 0.5497], ["P", "4c", 0.2384, 0.25, 0.3673], ["P", "8d", 0.2393, 0.55, 0.1231], ["O", "4c", 0.3641, 0.25, 0.9455]], "relaxed_in": "r²SCAN+rVV10", "starting_structure": "a guess, made by putting other elements into another crystal's structure, and relaxing or resizing it with learned potentials"}, "values": {"filled_shells": {"Ta 5d": {"electrons_per_atom": 3.5, "centre_eV": -2.76, "lower_mark_eV": -6.8, "upper_mark_eV": -1.1}, "P 3p": {"electrons_per_atom": 4.5, "centre_eV": -1.38, "lower_mark_eV": -2.5, "upper_mark_eV": -0.5}, "O 2p": {"electrons_per_atom": 5.0, "centre_eV": -4.62, "lower_mark_eV": -4.9, "upper_mark_eV": -3.4}}, "shares_within_0.3_eV_of_the_valence_band_top_percent": {"P 3p": 81, "Sr 4d": 14, "Ta 5d": 2, "O 2p": 1, "the rest": 3}, "shares_within_0.3_eV_of_the_conduction_band_bottom_percent": {"Sr 4d": 53, "Ta 5d": 27, "P 3p": 12, "O 2p": 1, "the rest": 7}, "shares_of_the_highest_filled_state_percent": {"P 3p": 87, "Sr 4d": 8, "Ta 5d": 2, "the rest": 3}, "shares_of_the_lowest_empty_state_percent": {"Sr 4d": 64, "Ta 5d": 22, "P 3p": 7, "O 2p": 1, "the rest": 6}}, "ground_state": {"method": "r²SCAN+rVV10", "program": "our DFT code", "energy_above_hull_meV_per_atom": 0, "magnetic_order": "none"}, "run_times": {"this_property": ["Our DFT code, r²SCAN+rVV10 single point with density of states, 2 runs (32 atoms, 36 k-points, 270-point k-mesh for the density of states): 1.8 to 1.9 min each on 16 vCPUs (AMD EPYC).", "Of these, the runs added for the analysis of the shells (methods run: r²SCAN+rVV10) used 30 vCPU-minutes.", "Of these, the runs added for the analysis of the band edges (methods run: r²SCAN+rVV10) used 29 vCPU-minutes.", "A calculation may also rest on runs that weren't added for it."]}}